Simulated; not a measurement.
{"property": "local vibrational modes of a defect", "host": "polar orthorhombic HfO₂", "formula": "HfO2", "defect": "C on a site of O paired with Ta on a site of Hf", "symbol": "C_O–Ta_Hf", "charge": "+3", "space_group_of_the_host": "Pca2_1", "series": ["Local modes of C on a site of O paired with another defect, in polar orthorhombic HfO₂", "Local modes of C_O–Ta_Hf in polar orthorhombic HfO₂, by charge", "Local modes of C_O–Ta_Hf(+3) across hosts"], "method": "Every value is calculated by DFT, and not measured, in the plane-wave PAW program VASP 6.6.1, and is in the meta-GGA r²SCAN unless it's under another method's name. The cell has 96 sites, on the lattice of r²SCAN in our DFT code, with one mean-value k-point, a cutoff of 500 eV and the PAW files C_GW_new, Hf_sv_GW, O_GW_new and Ta_sv_GW. Its charge has a uniform background, and its forces no correction for that. Each run began with a rough one in PBEsol, from neutral atoms, whose mismatch in charge can set off a BRMIX warning there. The form and spin that it starts from were the lowest at this charge in HSE06, in a search of many sites, shapes and spins in our DFT code, on an earlier build, in which this charge is stable for some Fermi levels. That leaves out states whose carrier spreads into the host's bands. Such a search misses a lower form in about 4% of cases. r²SCAN relaxed that start, and moved the light atom (C#1) by ±0.02 Å along three axes. The other force constants began as the perfect supercell's in r²SCAN, with guessed springs for new bonds. Those that a local mode needs were then calculated, by further moves along it, until at least 95% of it lay along calculated moves. That analysis is by our own code. To compare methods, the screened hybrid HSE06 and the GGAs PBEsol and RPBE were each set to relax the defect in that cell, and to move it there along the highest of those modes, up to three (only the highest of a degenerate set), allowing for a small change in their shape. All keep that one lattice. Each method's own would change its values. There is no dispersion term, spin–orbit coupling, temperature or zero-point expansion of the lattice.", "lab_check": "For modes of heavier atoms, r²SCAN passed a check against 45 measured lines in semiconductors, with none in an oxide. It found no mode for one. Its harmonic values of the rest were 2.0% off on average and 9% at worst, and its changes between defects in one host were 8% off, with the right sign in 269 of the 270 that were over 3%. HSE06 was about 2% off, and PBEsol and RPBE 3 to 4% too low. Over both H and heavier atoms, 45 isotope shifts were 4.6% off. Most of the measured lines were read in abstracts, reviews and tables, and no mode in a gap of the host's bands was among them.", "known_error": "In 95 defects in oxides, nitrides and other crystals with wide gaps, a cell of about twice this size changed local modes by 0.5% on average and 2.6% at most, but for one that relaxed otherwise. A 2×2×2 k-mesh changed those of about 120 defects by 0.2% on average and 3% at most. Harder PAW files at 950 eV changed 115 defects' modes by 0.5% on average and 7% at most. Moving every atom changed three defects' by at most 0.2%. A mode near a band's edge can count as local in one cell and not in another, and one can be missed if it's weakly localised, above all in a gap, or if it lies mostly on a displaced neighbour. Under 1,000 cm⁻¹ HSE06's values, which come from its forces, are now and then rough. ", "definitions": "A local mode here lies outside the perfect crystal's phonon bands (over 1% above their top, or in a gap and 2.5% clear of them), and has at least 30% of its kinetic energy on the light atoms and their neighbours. The defect's other atoms may have modes of their own, which are given apart, and only where they were calculated and lie over 2% above the bands. The point group is that of the atoms within about 3 Å of the defect, to 0.05 Å. Modes that it makes degenerate are given as one, at their mean, since the cell's shape and its k-points can split them, and can lower the point group too. Wavenumbers are harmonic unless they're called anharmonic, and are for each element's commonest isotope. Whether a mode shows in infrared absorption or Raman scattering isn't calculated. A light atom's force constants and own wavenumbers are with every other atom held, along its three principal axes, and aren't lines of a spectrum. Its quartiles are those of the wavenumbers among which its kinetic energy along that axis is shared once all atoms move. Inside the host's bands these are rough, since they rest mostly on the perfect crystal's force constants, and are no sharp lines. A small v is a vacancy.", "structure_in_r²SCAN": {"shape": "One C lies between the sites, with 2 O at 1.49 to 1.51 Å, 1 Ta at 2.03 Å and 1 Hf at 2.28 Å. One Ta lies 0.41 Å from a 7-fold site of Hf, with 6 O at 1.96 to 2.21 Å and 1 C at 2.03 Å. A 3-fold site of O is empty, 1.20 Å from the C and 2.40 Å from the Ta. Those two atoms are 2.03 Å apart.", "point_group": "C1", "atoms_Å": {"C#1": "0.000 0.000 0.000", "O#2": "-0.401 0.275 1.406", "O#3": "-1.349 -0.204 -0.659", "Ta#4": "-1.030 1.747 -0.123", "Hf#5": "1.741 -1.479 -0.041"}, "largest_force_left_eV/Å": 0.008}, "electrons_in_r²SCAN": {"net_spin_μB": 0, "least_gap_within_one_spin_at_the_k_point_eV": 3.17, "energies_of_other_net_spins_above_it_unrelaxed_eV": {"2 μB": 2.92}}, "top_of_the_host's_phonon_bands_in_r²SCAN": "786 cm⁻¹, from the force constants of a perfect cell of 144 sites. Those lack the long-range field of the longest longitudinal optical waves, which may lie higher, or in a gap. Without that field a gap among the optical bands can also close, and a mode in it then isn't listed.", "local_modes": [{"r²SCAN_wavenumber_cm⁻¹": 963, "degeneracy": 1, "lies": "22% above the host's phonon bands", "shares_of_its_kinetic_energy": {"C#1": 0.82, "O#2": 0.09, "O#3": 0.05}, "moves_for_a_longest_of_1": {"C#1": "-0.78 0.58 0.22", "O#2": "0.15 0.01 -0.24", "O#3": "0.20 0.05 0.04"}, "changes_of_bonds_with_those_moves": {"C#1–O#2": -0.79, "C#1–O#3": -0.72, "C#1–Ta#4": -0.91, "C#1–Hf#5": 0.99}, "isotopes_in_r²SCAN": [{"change": "¹³C in place of ¹²C at C#1", "wavenumber_cm⁻¹": 933, "shift_cm⁻¹": -30.6}], "by_method_cm⁻¹": {"r²SCAN": 963, "HSE06": 1001, "PBEsol": 958, "RPBE": 950}, "methods'_range_as_%_of_their_mean": 5.2}], "light_atoms_in_r²SCAN": [{"atom": "C#1", "neighbours_Å": {"O#2": 1.488, "O#3": 1.515, "Ta#4": 2.032, "Hf#5": 2.285}, "principal_axes": [{"axis": "-0.72 0.68 0.14", "force_constant_eV/Å²": 36.1, "own_wavenumber_cm⁻¹": 905, "quartiles_cm⁻¹": [960, 960, 960]}, {"axis": "-0.45 -0.62 0.64", "force_constant_eV/Å²": 16.5, "own_wavenumber_cm⁻¹": 612, "quartiles_cm⁻¹": [360, 670, 770]}, {"axis": "0.52 0.40 0.75", "force_constant_eV/Å²": 12.7, "own_wavenumber_cm⁻¹": 536, "quartiles_cm⁻¹": [310, 570, 640]}]}], "bonds_by_method_Å": {"mean from C#1 to O#2 and O#3": {"r²SCAN": 1.501, "HSE06": 1.478, "PBEsol": 1.49, "RPBE": 1.508}}, "host_crystal": {"primitive_cell_Å": ["0.0000 5.0301 0.0000", "0.0000 0.0000 5.0588", "5.2461 0.0000 0.0000"], "supercell_matrices": {"96 sites": [[0, 0, 2], [1, 2, 0], [-2, 0, 1]]}}, "run_times": ["r²SCAN relaxation, force constants and local modes, in VASP, in the small cell (96 atoms): 4,264 s on 16 vCPUs (AMD EPYC).", "HSE06 relaxation and displacements, in VASP, in the small cell (96 atoms): 4,705 s on 32 vCPUs (Intel Xeon).", "PBEsol relaxation and displacements, in VASP, in the small cell (96 atoms): 906 s on 16 vCPUs (AMD EPYC).", "RPBE relaxation and displacements, in VASP, in the small cell (96 atoms): 1,026 s on 16 vCPUs (AMD EPYC).", "r²SCAN single point at another spin, in VASP, in the small cell (96 atoms): 212 s on 32 vCPUs (Intel Xeon)."]}